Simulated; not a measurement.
{"property": "local vibrational modes of a defect", "host": "Hf₀.₅Zr₀.₅O₂ in hafnia's polar orthorhombic form, with Hf and Zr in alternate (001) planes", "formula": "HfZrO4", "defect": "an interstitial H", "symbol": "H_i", "charge": "-1", "space_group_of_the_host": "Pc", "series": ["Local modes of an interstitial atom in Hf₀.₅Zr₀.₅O₂ in hafnia's polar orthorhombic form, with Hf and Zr in alternate (001) planes", "Local modes of H_i in Hf₀.₅Zr₀.₅O₂ in hafnia's polar orthorhombic form, with Hf and Zr in alternate (001) planes, by charge", "Local modes of H_i(-1) across hosts"], "method": "Every value is calculated by DFT, and not measured, in the plane-wave PAW program VASP 6.6.1, and is in the meta-GGA r²SCAN unless it's under another method's name. The cell has 144 sites, on the lattice of r²SCAN in our DFT code, with one mean-value k-point, a cutoff of 500 eV and the PAW files H_GW, Hf_sv_GW, O_GW_new and Zr_sv_GW. Its charge has a uniform background, and its forces no correction for that. Each run began with a rough one in PBEsol, from neutral atoms, whose mismatch in charge can set off a BRMIX warning there. The form and spin that it starts from were the lowest at this charge in HSE06, in a search of many sites, shapes and spins in our DFT code, on an earlier build, in which this charge is stable for some Fermi levels. That leaves out states whose carrier spreads into the host's bands. Such a search misses a lower form in about 4% of cases. r²SCAN relaxed that start, and moved the light atom (H#1) by ±0.02 Å along three axes. The other force constants began as the perfect supercell's in r²SCAN, with guessed springs for new bonds. Those that a local mode needs were then calculated, by further moves along it, until at least 95% of it lay along calculated moves. That analysis is by our own code. To compare methods, r²SCAN, the screened hybrid HSE06 and the GGAs PBEsol and RPBE were each set to relax the defect in a cell of 96 sites with one k-point, and to move it there along the highest of those modes, up to three (only the highest of a degenerate set), allowing for a small change in their shape. All keep that one lattice. Each method's own would change its values. There is no dispersion term, spin–orbit coupling, temperature or zero-point expansion of the lattice.", "lab_check": "For modes of H, r²SCAN passed a check against 43 measured lines, mostly stretches, in Si, Ge, III–V and II–VI compounds and oxides. Taking the anharmonic fundamental where one is given, it was 3.3% off on average and 12% at worst, and its changes between defects in one host were 15% off, with the right sign in all 61 that were over 3%. Ten of those stretches have only a harmonic value, which was 5% too high on average. With the same anharmonic shifts, HSE06 was about 4% off (mostly too high), PBEsol 6% (mostly too low) and RPBE 3%. Over both H and heavier atoms, 45 isotope shifts were 4.6% off. Most of the measured lines were read in abstracts, reviews and tables, and no mode in a gap of the host's bands was among them.", "known_error": "Most defects' modes in such crystals differ by under 3% between this cell and a smaller one. But among those for which the smaller was given up, as here, they differed by up to 15%, and no cell larger than this one was tried. Harder PAW files at 950 eV changed 115 defects' modes by 0.5% on average and 7% at most. Moving every atom changed three defects' by at most 0.2%. A mode near a band's edge can count as local in one cell and not in another, and one can be missed if it's weakly localised, above all in a gap, or if it lies mostly on a displaced neighbour. Under 1,000 cm⁻¹ HSE06's values, which come from its forces, are now and then rough. ", "definitions": "A local mode here lies outside the perfect crystal's phonon bands (over 1% above their top, or in a gap and 2.5% clear of them), and has at least 30% of its kinetic energy on the light atoms and their neighbours. The defect's other atoms may have modes of their own, which are given apart, and only where they were calculated and lie over 2% above the bands. The point group is that of the atoms within about 3 Å of the defect, to 0.05 Å. Modes that it makes degenerate are given as one, at their mean, since the cell's shape and its k-points can split them, and can lower the point group too. Wavenumbers are harmonic unless they're called anharmonic, and are for each element's commonest isotope. Whether a mode shows in infrared absorption or Raman scattering isn't calculated. A light atom's force constants and own wavenumbers are with every other atom held, along its three principal axes, and aren't lines of a spectrum. Its quartiles are those of the wavenumbers among which its kinetic energy along that axis is shared once all atoms move. Inside the host's bands these are rough, since they rest mostly on the perfect crystal's force constants, and are no sharp lines. A small v is a vacancy.", "notes": ["A smaller cell, of 96 sites, was tried first and given up. A light atom's bond came out 0.4% off the search's."], "structure_in_r²SCAN": {"shape": "One H lies between the sites, with 1 Zr at 1.94 Å, 1 Hf at 2.01 Å and 5 O at 2.12 to 2.33 Å. Of the host's other atoms, these have drawn together: Zr–O from 3.23 to 2.49 Å.", "point_group": "C1", "atoms_Å": {"H#1": "0.000 0.000 0.000", "Zr#2": "0.179 0.181 1.927", "Hf#3": "-1.959 0.138 -0.448", "O#4": "-0.588 -1.188 -1.649", "O#5": "-0.961 1.749 0.803", "O#6": "-1.643 -0.807 1.380", "O#7": "1.831 1.204 0.742", "O#8": "1.042 -1.608 1.327", "Hf#9": "0.538 2.459 -0.517"}, "largest_force_left_eV/Å": 0.005}, "electrons_in_r²SCAN": {"net_spin_μB": 0, "least_gap_within_one_spin_at_the_k_point_eV": 3.76, "energies_of_other_net_spins_above_it_unrelaxed_with_96_sites_and_one_k_point_eV": {"2 μB": 4.04}}, "top_of_the_host's_phonon_bands_in_r²SCAN": "784 cm⁻¹, from the force constants of a perfect cell of 144 sites. Those lack the long-range field of the longest longitudinal optical waves, which may lie higher, or in a gap. Without that field a gap among the optical bands can also close, and a mode in it then isn't listed.", "local_modes": [{"r²SCAN_wavenumber_cm⁻¹": 1564, "degeneracy": 1, "lies": "100% above the host's phonon bands", "shares_of_its_kinetic_energy": {"H#1": 0.98}, "moves_for_a_longest_of_1": {"H#1": "0.17 0.34 0.93"}, "changes_of_bonds_with_those_moves": {"H#1–Zr#2": -0.97, "H#1–Hf#3": 0.34, "H#1–O#4": 0.98, "H#1–O#5": -0.56, "H#1–O#6": -0.32, "H#1–O#7": -0.61, "H#1–O#8": -0.37, "H#1–Hf#9": -0.17}, "isotopes_in_r²SCAN": [{"change": "D in place of H at H#1", "wavenumber_cm⁻¹": 1118, "shift_cm⁻¹": -446.7, "ratio_of_H's_to_D's": 1.4}], "by_method_with_96_sites_and_one_k_point_cm⁻¹": {"r²SCAN": 1562, "HSE06": 1560, "PBEsol": 1501, "RPBE": 1550}, "methods'_range_as_%_of_their_mean": 4.0}, {"r²SCAN_wavenumber_cm⁻¹": 1301, "degeneracy": 1, "lies": "66% above the host's phonon bands", "shares_of_its_kinetic_energy": {"H#1": 0.96}, "moves_for_a_longest_of_1": {"H#1": "0.94 -0.32 -0.05"}, "changes_of_bonds_with_those_moves": {"H#1–Hf#3": 0.93, "H#1–O#5": 0.73, "H#1–O#6": 0.61, "H#1–O#7": -0.58, "H#1–O#8": -0.64, "H#1–Hf#9": 0.1}, "isotopes_in_r²SCAN": [{"change": "D in place of H at H#1", "wavenumber_cm⁻¹": 942, "shift_cm⁻¹": -358.7, "ratio_of_H's_to_D's": 1.381}], "by_method_with_96_sites_and_one_k_point_cm⁻¹": {"r²SCAN": 1316, "HSE06": 1319, "PBEsol": 1272, "RPBE": 1294}, "methods'_range_as_%_of_their_mean": 3.6}, {"r²SCAN_wavenumber_cm⁻¹": 1104, "degeneracy": 1, "lies": "41% above the host's phonon bands", "shares_of_its_kinetic_energy": {"H#1": 0.9, "O#5": 0.04, "O#6": 0.02}, "moves_for_a_longest_of_1": {"H#1": "-0.29 -0.88 0.38", "O#5": "-0.03 0.02 0.03"}, "changes_of_bonds_with_those_moves": {"H#1–Zr#2": -0.27, "H#1–Hf#3": -0.14, "H#1–O#4": -0.29, "H#1–O#5": 0.48, "H#1–O#6": -0.79, "H#1–O#7": 0.59, "H#1–O#8": -0.71, "H#1–Hf#9": 0.98}, "isotopes_in_r²SCAN": [{"change": "D in place of H at H#1", "wavenumber_cm⁻¹": 831, "shift_cm⁻¹": -272.5, "ratio_of_H's_to_D's": 1.328}], "by_method_with_96_sites_and_one_k_point_cm⁻¹": {"r²SCAN": 1108, "HSE06": 1114, "PBEsol": 1040, "RPBE": 1058}, "methods'_range_as_%_of_their_mean": 6.8}], "light_atoms_in_r²SCAN": [{"atom": "H#1", "neighbours_Å": {"Zr#2": 1.944, "Hf#3": 2.014, "O#4": 2.116, "O#5": 2.151, "O#6": 2.292, "O#7": 2.314, "O#8": 2.331, "Hf#9": 2.57}, "principal_axes": [{"axis": "0.16 0.34 0.93", "force_constant_eV/Å²": 8.91, "own_wavenumber_cm⁻¹": 1551, "quartiles_cm⁻¹": [1560, 1560, 1560]}, {"axis": "0.95 -0.30 -0.06", "force_constant_eV/Å²": 6.06, "own_wavenumber_cm⁻¹": 1279, "quartiles_cm⁻¹": [1300, 1300, 1300]}, {"axis": "0.26 0.89 -0.37", "force_constant_eV/Å²": 4.16, "own_wavenumber_cm⁻¹": 1060, "quartiles_cm⁻¹": [1100, 1100, 1100]}], "harmonic_zero_point_energy_saved_by_D_meV": 70}], "bonds_by_method_with_96_sites_and_one_k_point_Å": {"H#1–Zr#2": {"r²SCAN": 1.947, "HSE06": 1.949, "PBEsol": 1.964, "RPBE": 1.948}}, "host_crystal": {"primitive_cell_Å": ["0.0000 5.0511 0.0000", "-0.0077 0.0000 5.0781", "5.2654 0.0000 -0.0080"], "supercell_matrices": {"144 sites": [[-2, 1, -1], [1, -2, -1], [-1, -2, 1]], "96 sites": [[0, 0, 2], [1, 2, 0], [-2, 0, 1]]}}, "run_times": ["r²SCAN relaxation, force constants and local modes, in VASP, in the small cell (97 atoms): 3,396 s on 16 vCPUs (Intel Xeon).", "r²SCAN relaxation, force constants and local modes, in VASP, in the main cell (145 atoms): 5,229 s on 16 vCPUs (Intel Xeon).", "r²SCAN relaxation and displacements, in VASP, in the small cell (97 atoms): 2,049 s on 16 vCPUs (AMD EPYC).", "HSE06 relaxation and displacements, in VASP, in the small cell (97 atoms): 7,078 s on 32 vCPUs (AMD EPYC).", "PBEsol relaxation and displacements, in VASP, in the small cell (97 atoms): 1,440 s on 16 vCPUs (AMD EPYC).", "RPBE relaxation and displacements, in VASP, in the small cell (97 atoms): 1,546 s on 16 vCPUs (AMD EPYC).", "r²SCAN single point at another spin, in VASP, in the small cell (97 atoms): 531 s on 16 vCPUs (AMD EPYC)."]}